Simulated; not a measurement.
{"series": "Paramagnetic pairs with a vacancy of As in zinc-blende GaAs, at the charge -1", "what_changes": "its partner (a small v is a vacancy)", "about": "These values are gathered from the members' own records, and the series may have further members that aren't given here. A pair of members is compared in the methods that have both. The methods disagree on it if two put it in opposite orders, each by more than any stated margin, and it's otherwise too close to tell if one is within that margin. Signs are counted likewise. A percentage is null where the mean size is within the margin. Agreement between methods doesn't show that they're right.", "quantities": [{"quantity": "the principal hyperfine coupling of ⁷⁵As, for the shell and along the axis where it's largest in HSE06, in MHz", "methods_and_checks": ["These are calculated by DFT in VASP, in HSE06, a dielectric-dependent PBE0, r²SCAN and PBEsol, all at HSE06's static structure, with no spin–orbit coupling. Even in the hybrids, a small isotropic part can be off by tens of per cent or more for that reason, as each record's tests on radicals show. Each cell has one k-point. For the same spin density a coupling goes as 1/S. Against measured couplings, HSE06's median error in size was 7% for nuclei other than transition-metal guests' own, which passed our check, and 39% for those, which missed it: d³ and d⁵ ions were too small, and the d⁷ and d⁸ ions of Co, Ni and Cu too large."], "members": [{"member": "Be_Ga, S = 1/2", "note": "never the lowest charge. In PBEsol this coupling differs between the one k-point and a mesh by 12% of the larger.", "HSE06": 159.0, "DD-PBE0": 152.0, "r²SCAN": 160.0, "PBEsol": 147.0}, {"member": "C_As, S = 1/2", "note": "never the lowest charge", "HSE06": 158.0, "DD-PBE0": 149.0, "r²SCAN": 160.0, "PBEsol": 141.0}, {"member": "H_i, S = 1/2", "note": "never the lowest charge", "HSE06": 216.0, "DD-PBE0": 199.0, "r²SCAN": 217.0, "PBEsol": 182.0}, {"member": "Si_As, S = 1/2", "note": "never the lowest charge", "HSE06": 161.0, "DD-PBE0": 152.0, "r²SCAN": 164.0, "PBEsol": 144.0}, {"member": "Zn_Ga, S = 1/2", "note": "never the lowest charge", "HSE06": 162.0, "DD-PBE0": 153.0, "r²SCAN": 163.0, "PBEsol": 144.0}, {"member": "v_Ga, S = 1/2", "note": "its own record has a further note; never the lowest charge. Another structure, with the spin shared otherwise, is about as low in HSE06.", "HSE06": 105.0, "DD-PBE0": 88.9, "r²SCAN": 108.0, "PBEsol": 76.3}], "agreement": {"margin": 1.0, "all methods": {"on_each_member's_sign": {"agree": 6, "disagree": 0}, "on_each_pair's_order": {"agree": 11, "disagree": 2, "too_close_to_tell": 2}}, "DD-PBE0 against HSE06": {"on_each_member's_sign": {"agree": 6, "disagree": 0}, "on_each_pair's_order": {"agree": 11, "disagree": 0, "too_close_to_tell": 4}, "mean_difference": -11.2, "mean_absolute_difference_as_percent_of_the_mean_size": 7.0, "mean_absolute_difference_in_changes_between_members_as_percent_of_their_mean_size": 12.5}, "r²SCAN against HSE06": {"on_each_member's_sign": {"agree": 6, "disagree": 0}, "on_each_pair's_order": {"agree": 13, "disagree": 0, "too_close_to_tell": 2}, "mean_difference": 1.83, "mean_absolute_difference_as_percent_of_the_mean_size": 1.1, "mean_absolute_difference_in_changes_between_members_as_percent_of_their_mean_size": 3.0}, "PBEsol against HSE06": {"on_each_member's_sign": {"agree": 6, "disagree": 0}, "on_each_pair's_order": {"agree": 11, "disagree": 2, "too_close_to_tell": 2}, "mean_difference": -21.1, "mean_absolute_difference_as_percent_of_the_mean_size": 13.2, "mean_absolute_difference_in_changes_between_members_as_percent_of_their_mean_size": 25.7}}}, {"quantity": "the principal hyperfine coupling of ⁶⁹Ga, for the shell and along the axis where it's largest in HSE06, in MHz", "methods_and_checks": ["These are calculated by DFT in VASP, in HSE06, a dielectric-dependent PBE0, r²SCAN and PBEsol, all at HSE06's static structure, with no spin–orbit coupling. Even in the hybrids, a small isotropic part can be off by tens of per cent or more for that reason, as each record's tests on radicals show. Each cell has one k-point. For the same spin density a coupling goes as 1/S. Against measured couplings, HSE06's median error in size was 7% for nuclei other than transition-metal guests' own, which passed our check, and 39% for those, which missed it: d³ and d⁵ ions were too small, and the d⁷ and d⁸ ions of Co, Ni and Cu too large."], "members": [{"member": "Be_Ga, S = 1/2", "note": "never the lowest charge", "HSE06": 2337.0, "DD-PBE0": 2118.0, "r²SCAN": 2231.0, "PBEsol": 1923.0}, {"member": "C_As, S = 1/2", "note": "never the lowest charge", "HSE06": 2151.0, "DD-PBE0": 1945.0, "r²SCAN": 2062.0}, {"member": "H_i, S = 1/2", "note": "never the lowest charge", "HSE06": 2424.0, "DD-PBE0": 2152.0, "r²SCAN": 2302.0, "PBEsol": 1871.0}, {"member": "Si_As, S = 1/2", "note": "never the lowest charge. In PBEsol this coupling differs between the one k-point and a mesh by 10% of the larger.", "HSE06": 2272.0, "DD-PBE0": 2063.0, "r²SCAN": 2180.0, "PBEsol": 1881.0}, {"member": "Zn_Ga, S = 1/2", "note": "never the lowest charge", "HSE06": 2342.0, "DD-PBE0": 2128.0, "r²SCAN": 2242.0, "PBEsol": 1937.0}, {"member": "v_Ga, S = 1/2", "note": "its own record has a further note; never the lowest charge. Another structure, with the spin shared otherwise, is about as low in HSE06.", "HSE06": 1284.0, "DD-PBE0": 1094.0, "r²SCAN": 1198.0, "PBEsol": 929.0}]}]}